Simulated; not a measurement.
{"material": "P-3m1 HfS₂(0001) on P6₃/mmc WSe₂(0001)", "family": "junctions of semiconductors and insulators", "design": {"substrate": "WSe2", "film": "HfS2", "fit": 1}, "method": "One abrupt interface between two stoichiometric slabs in vacuum, at 0 K, with the film strained to the substrate. Indices are on the axes of each space group's standard setting. Each crystal was relaxed beforehand in r²SCAN+rVV10 in VASP. The learned potential PET-MAD ranked its faces and endings, and with D3 chose the arrangement, and but for magnetic metals and some other magnets set the film's thinning and inner displacements and each slab's far face, which DFT holds as they are. r²SCAN+rVV10 in our DFT code (PAW, 480 eV, dipole correction) relaxed up to 6 Å on each side of the interface, and the same atoms of each slab alone, for up to three pairs of endings. The values are those of the pair with the highest work of separation less the cost of its two cuts, which is the potential's less what the bare slabs gain in DFT. Band edges are those of the unstrained bulk crystals in HSE06, plus any spin–orbit shift from r²SCAN in VASP, lined up by the atoms' potentials in each slab's middle, and followed to the interface along any field there.", "check_against_measurements": {"summary": "The valence offsets were compared with published measurements on 103 pairs, whatever face was measured, and the conduction offsets on 40, many of them derived from measured gaps. They were 0.91 and 0.93 eV off (root mean square). Half of the valence offsets were within 0.38 eV, but 19 missed by over 1 eV, and the worst by 3.9 eV. Sorted afterwards, those with a face that is said to be made neutral by a partly filled plane, or with a warning of a field, did no better than predicting no change, and those with a gap of over 6 eV were about 1.2 eV off. The work and the dipole are unchecked. About a fifth of the library was added after this comparison: most of its magnets, ordered alloys and semimetals, every crystal of over 24 atoms, and those with Pr, Nd or a noble gas.", "properties": {"valence offset": {"bar": "missed, with a mean error in a change of 0.92 eV, against a bar of 0.35 and 1.76 for predicting no change", "least_change_taken_as_resolved": "0.95 eV"}, "conduction offset": {"bar": "missed, with a mean error in a change of 0.70 eV, against a bar of 0.35 and 1.42 for predicting no change", "least_change_taken_as_resolved": "0.95 eV"}}}, "warnings": ["Nothing tests how far the two crystals would react in time, or whether this interface could be grown. Other faces, endings or oxygen contents can give very different values."], "caution": "Some of these results are doubtful; see the notes after them.", "substrate": {"formula": "WSe2", "space_group": "P6_3/mmc", "lattice_lengths_A": [3.299, 3.299, 13.083], "face": "(0001)", "cells_in_the_ending": 1, "outer_planes_before_relaxing": "Se, W at 1.7 Å", "on_the_relaxed_bare_face": "each element's outermost atom lies at a depth of 0.0 Å for Se and 1.7 Å for W", "hse06_gap_eV": 1.42, "r2scan_rvv10_gap_without_spin_orbit_coupling_eV": 1.12, "spin_orbit_coupling_included": true, "bare_ionisation_energy_eV": 5.12, "bare_electron_affinity_eV": 3.7}, "film": {"formula": "HfS2", "space_group": "P-3m1", "lattice_lengths_A": [3.63, 3.63, 5.885], "face": "(0001)", "cells_in_the_ending": 1, "outer_planes_before_relaxing": "S, Hf at 1.4 Å, S at 2.9 Å", "on_the_relaxed_bare_face": "each element's outermost atom lies at a depth of 0.0 Å for S and 1.4 Å for Hf", "note": "The lattice lengths are the unstrained crystal's, and the bare levels the strained film's.", "hse06_gap_eV": 1.85, "r2scan_rvv10_gap_without_spin_orbit_coupling_eV": 1.33, "spin_orbit_coupling_included": true, "bare_ionisation_energy_eV": 6.99, "bare_electron_affinity_eV": 5.14}, "fit": "3 cells of HfS₂(0001) on 4 of WSe₂(0001), with [01-10] along [11-20], in 37.7 Å² and 84 atoms; the film is strained by +5.0% and +5.0% in the plane and −3.2% along its normal", "values": {"valence_offset_eV": -1.81, "conduction_offset_eV": -1.38, "work_of_separation_J_per_m2": 0.27, "shortest_distance_across_A": 3.53, "interface_dipole_eV": 0.06, "alignment": "staggered (type II), with the lower conduction edge in HfS₂ and the higher valence edge in WSe₂"}, "standard_errors": {"valence_offset_eV": 0.2, "conduction_offset_eV": 0.2, "interface_dipole_eV": 0.2}, "definitions": {"valence_offset_eV": "The film's valence edge less the substrate's.", "conduction_offset_eV": "The film's conduction edge less the substrate's.", "work_of_separation_J_per_m2": "The energy to part the interface into two relaxed slabs, with the film still strained.", "shortest_distance_across_A": "The shortest distance between an atom of the substrate and one of the film.", "interface_dipole_eV": "How far joining raises the film's levels against the substrate's, from where a common vacuum level puts them.", "standard_errors": "Rough allowances for tied endings, a field in a slab, charge in r²SCAN's bands or a semimetal's gap on the k-mesh. They aren't statistical, and leave out the method's own error."}, "search": ["the learned potential PET-MAD, with D3's dispersion, relaxed 32 placings, and has a work of separation of 0.34 J/m² for this one", "WSe₂ ends, before relaxing and in one cell of its face, in Se, W at 1.7 Å", "HfS₂ ends, before relaxing and in one cell of its face, in S, Hf at 1.4 Å, S at 2.9 Å"], "other_endings": [], "bonding": "shortest distance across 3.53 Å (S–Se, the film's atom first); contacts within 1.17 times their covalent radii and 0.7 Å of both atoms' shortest: none", "structure": {"cell_A": [[6.599, 0.0, 0.0], [-3.299, 5.715, 0.0], [0.0, 0.0, 60.48]], "symbols": "Se W Se Se W Se Se W Se Se W Se Se W Se Se W Se Se W Se Se W Se Se W Se Se W Se Se W Se Se W Se Se W Se Se W Se Se W Se Se W Se S Hf S S Hf S S Hf S S Hf S S Hf S S Hf S S Hf S S Hf S S Hf S S Hf S S Hf S S Hf S", "substrate_atoms": 48, "positions_from_the_learned_potential_A": [[1.66, 0.95, 7.07], [0.0, 1.9, 8.74], [1.65, 0.95, 10.4], [-0.0, 1.9, 13.71], [1.65, 0.95, 15.38], [-0.0, 1.9, 17.05], [1.65, 0.95, 20.26], [-0.0, 1.9, 21.92], [1.65, 0.95, 23.59], [-0.01, 1.92, 26.9], [1.64, 0.96, 28.56], [-0.01, 1.93, 30.23], [0.01, 3.8, 7.07], [-1.65, 4.76, 8.74], [0.0, 3.8, 10.4], [-1.65, 4.76, 13.71], [-0.0, 3.81, 15.38], [-1.65, 4.76, 17.05], [-0.0, 3.81, 20.26], [-1.65, 4.76, 21.92], [-0.0, 3.81, 23.59], [-1.66, 4.77, 26.9], [-0.0, 3.83, 28.57], [-1.66, 4.77, 30.23], [4.96, 0.95, 7.07], [3.3, 1.9, 8.74], [4.95, 0.95, 10.4], [3.3, 1.9, 13.71], [4.95, 0.95, 15.38], [3.3, 1.9, 17.05], [4.95, 0.95, 20.26], [3.3, 1.9, 21.92], [4.95, 0.95, 23.59], [3.29, 1.91, 26.9], [4.94, 0.96, 28.57], [3.29, 1.91, 30.23], [3.31, 3.8, 7.07], [1.65, 4.76, 8.74], [3.3, 3.8, 10.4], [1.65, 4.76, 13.71], [3.3, 3.81, 15.38], [1.65, 4.76, 17.05], [3.3, 3.81, 20.26], [1.65, 4.76, 21.92], [3.3, 3.81, 23.59], [1.65, 4.77, 26.9], [3.29, 3.82, 28.57], [1.65, 4.77, 30.23], [2.39, 0.95, 53.41], [4.59, 0.95, 52.06], [0.19, 4.76, 50.71], [2.39, 0.96, 47.71], [4.59, 0.96, 46.35], [0.19, 4.76, 45.0], [2.39, 0.96, 42.01], [4.59, 0.96, 40.66], [0.19, 4.76, 39.31], [2.39, 0.96, 36.28], [4.59, 0.95, 34.94], [0.18, 4.76, 33.58], [-0.91, 2.86, 53.41], [1.29, 2.85, 52.06], [0.19, 0.95, 50.71], [-0.91, 2.86, 47.71], [1.29, 2.86, 46.35], [0.19, 0.95, 45.0], [-0.91, 2.86, 42.01], [1.29, 2.86, 40.66], [0.19, 0.95, 39.31], [-0.9, 2.85, 36.28], [1.29, 2.86, 34.94], [0.19, 0.94, 33.59], [2.39, 4.76, 53.41], [-2.01, 4.76, 52.06], [3.49, 2.86, 50.71], [2.39, 4.77, 47.71], [-2.01, 4.77, 46.35], [3.49, 2.86, 45.0], [2.39, 4.77, 42.01], [-2.01, 4.77, 40.66], [3.49, 2.86, 39.31], [2.38, 4.76, 36.28], [-2.01, 4.76, 34.96], [3.49, 2.87, 33.59]], "relaxed_positions_A": [[1.66, 0.95, 7.07], [0.0, 1.9, 8.74], [1.65, 0.95, 10.4], [0.0, 1.9, 13.71], [1.65, 0.95, 15.38], [0.0, 1.9, 17.05], [1.65, 0.95, 20.26], [0.0, 1.9, 21.92], [1.65, 0.95, 23.59], [-0.0, 1.92, 26.87], [1.64, 0.96, 28.54], [-0.0, 1.93, 30.2], [0.01, 3.8, 7.07], [-1.65, 4.76, 8.74], [0.0, 3.8, 10.4], [-1.65, 4.76, 13.71], [0.0, 3.81, 15.38], [-1.65, 4.76, 17.05], [0.0, 3.81, 20.26], [-1.65, 4.76, 21.92], [0.0, 3.81, 23.59], [-1.65, 4.77, 26.87], [-0.0, 3.83, 28.54], [-1.65, 4.77, 30.21], [4.96, 0.95, 7.07], [3.3, 1.9, 8.74], [4.95, 0.95, 10.4], [3.3, 1.9, 13.71], [4.95, 0.95, 15.38], [3.3, 1.9, 17.05], [4.95, 0.95, 20.26], [3.3, 1.9, 21.92], [4.95, 0.95, 23.59], [3.3, 1.91, 26.87], [4.95, 0.96, 28.54], [3.3, 1.91, 30.2], [3.31, 3.8, 7.07], [1.65, 4.76, 8.74], [3.3, 3.8, 10.4], [1.65, 4.76, 13.71], [3.3, 3.81, 15.38], [1.65, 4.76, 17.05], [3.3, 3.81, 20.26], [1.65, 4.76, 21.92], [3.3, 3.81, 23.59], [1.65, 4.77, 26.87], [3.3, 3.82, 28.54], [1.65, 4.77, 30.21], [2.39, 0.95, 53.42], [4.59, 0.95, 52.07], [0.19, 4.76, 50.73], [2.39, 0.96, 47.72], [4.59, 0.96, 46.37], [0.19, 4.76, 45.02], [2.39, 0.96, 42.03], [4.59, 0.96, 40.67], [0.19, 4.76, 39.32], [2.39, 0.95, 36.3], [4.59, 0.95, 34.94], [0.18, 4.76, 33.59], [-0.91, 2.86, 53.42], [1.29, 2.85, 52.07], [0.19, 0.95, 50.73], [-0.91, 2.86, 47.72], [1.29, 2.86, 46.37], [0.19, 0.95, 45.02], [-0.91, 2.86, 42.03], [1.29, 2.86, 40.67], [0.19, 0.95, 39.32], [-0.91, 2.85, 36.3], [1.29, 2.86, 34.95], [0.19, 0.94, 33.6], [2.39, 4.76, 53.42], [-2.01, 4.76, 52.07], [3.49, 2.86, 50.73], [2.39, 4.77, 47.72], [-2.01, 4.77, 46.37], [3.49, 2.86, 45.02], [2.39, 4.77, 42.03], [-2.01, 4.77, 40.67], [3.49, 2.86, 39.32], [2.38, 4.76, 36.3], [-2.01, 4.76, 34.96], [3.49, 2.86, 33.6]], "largest_force_eV_per_A": 0.014}, "notes_on_the_results": {"warnings": ["In the slab of HfS₂, the elements' potentials have shifted from the bulk's by amounts that differ by 0.46 eV, and their mean places its edges.", "In r²SCAN's narrower gaps the two crystals' bands overlap, so charge that passes between them may make the offsets too small."]}, "run_times": ["structure search with the learned potential PET-MAD and D3 (84 atoms): 72 s on 16 vCPUs (AMD EPYC).", "r²SCAN+rVV10 potentials and edges of a bulk crystal in our DFT code, 2 runs (3 to 6 atoms): 5 to 6 s each on 16 vCPUs (AMD EPYC).", "HSE06 band edges of a bulk crystal in our DFT code, 2 runs (3 to 6 atoms): 8 to 15 s each on 16 vCPUs (AMD EPYC).", "r²SCAN+rVV10 relaxation of a slab in our DFT code, 3 runs (36 to 84 atoms): 56 to 328 s each on 16 vCPUs (AMD EPYC).", "r²SCAN+rVV10 single point of a slab in our DFT code, 3 runs (36 to 84 atoms): 30 to 116 s each on 16 vCPUs (AMD EPYC)."]}